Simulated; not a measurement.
{"material": "I4/mcm Ta₂B(101) on Pnma CuSbS₂(001)", "family": "metals on semiconductors and insulators", "design": {"substrate": "CuSbS2", "film": "Ta2B", "fit": 1}, "method": "One abrupt interface between two stoichiometric slabs in vacuum, at 0 K, with the film strained to the substrate. Indices are on the axes of each space group's standard setting. Each crystal was relaxed beforehand in r²SCAN+rVV10 in VASP. The learned potential PET-MAD ranked its faces and endings, and with D3 chose the arrangement, and but for magnetic metals and some other magnets set the film's thinning and inner displacements and each slab's far face, which DFT holds as they are. r²SCAN+rVV10 in our DFT code (PAW, 480 eV, dipole correction) relaxed up to 6 Å on each side of the interface, and the same atoms of each slab alone, for up to three pairs of endings. The values are those of the pair with the highest work of separation less the cost of its two cuts, which is the potential's less what the bare slabs gain in DFT. Band edges are those of the unstrained bulk crystals in HSE06, plus any spin–orbit shift from r²SCAN in VASP, lined up by the atoms' potentials in each slab's middle, and followed to the interface along any field there.", "check_against_measurements": {"summary": "The barriers were compared with published measurements on 249 pairs, whatever face was measured and with a pair's two barriers related by its measured gap, and were 0.45 eV off for electrons and 0.53 for holes (root mean square), with the largest misses on wide gaps. Their differences between two substrates under one metal beat predicting none, though for electrons only narrowly without the gaps of over 5 eV, but those between two metals on one substrate didn't: they were 0.44 eV off against 0.38, though 70% of those measured at 0.2 eV or more had the right sign. The works were compared with those of 62 pairs, mostly from liquid drops on ceramics or glass and then raised by 28% (the median by which the solid metals' calculated surface energies exceed their liquids' measured surface tensions), and were 0.76 J/m² too high on average, most of all on nitrides, SiC and diamond, and their differences were worse than predicting none (1.04 against 0.54 J/m²). The dipole is unchecked. Where two metals' barriers were calculated to differ by 0.65 eV or more, the measured difference was typically a third of that, so a ranking of metals is the calculation's, and may not hold in real contacts. The 25 electron barriers that were calculated at 0.6 eV or less, with 1.5 eV or more for holes, were 0.5 eV too low on average. About a fifth of the library was added after this comparison: most of its magnets, ordered alloys and semimetals, every crystal of over 24 atoms, and those with Pr, Nd or a noble gas. Eleven electron barriers with those metals, seven of them Cr's, were then 0.77 eV off, or 0.43 without Cr on BN, which was 2.2 eV too low. Three more were stopped unfinished.", "properties": {"electron barrier": {"bar": "missed, with an error in a change of substrate of 0.63 eV, against a bar of 0.40 and 1.31 for predicting no change", "least_change_taken_as_resolved": "0.65 eV"}, "hole barrier": {"bar": "missed, with an error in a change of substrate of 0.80 eV, against a bar of 0.40 and 1.71 for predicting no change", "least_change_taken_as_resolved": "0.8 eV"}}, "failed": {"a barrier's change between two metals on one substrate": "an error of 0.44 eV, against a bar of 0.40 and 0.38 for predicting no change", "work of separation": "an error in a change of 1.04 J/m², against a bar of 0.45 and 0.54 for predicting no change"}}, "known_limit": "Against measurements of liquid metals on crystals with a gap, this method's works of separation did worse than predicting no change. They are those of ideal, clean faces, and can be many times the measured ones, above all on diamond, SiC and nitrides.", "warnings": ["Nothing tests how far the two crystals would react in time, or whether this interface could be grown. Other faces, endings or oxygen contents can give very different values."], "caution": "Some of these results are doubtful; see the notes after them.", "substrate": {"formula": "CuSbS2", "space_group": "Pnma", "lattice_lengths_A": [6.042, 3.769, 14.415], "face": "(001)", "cells_in_the_ending": 1, "outer_planes_before_relaxing": "CuS, S at 1.2 Å, Sb at 1.7 Å", "on_the_relaxed_bare_face": "each element's outermost atom lies at a depth of 0.0 Å for S, 0.6 Å for Cu and 1.6 Å for Sb", "hse06_gap_eV": 1.64, "r2scan_rvv10_gap_without_spin_orbit_coupling_eV": 1.0, "spin_orbit_coupling_included": true, "bare_ionisation_energy_eV": 5.86, "bare_electron_affinity_eV": 4.22}, "film": {"formula": "Ta2B", "space_group": "I4/mcm", "lattice_lengths_A": [5.768, 5.768, 4.861], "face": "(101)", "cells_in_the_ending": 1, "outer_planes_before_relaxing": "Ta, B at 0.3 Å, Ta at 0.6 Å, Ta at 1.9 Å", "on_the_relaxed_bare_face": "each element's outermost atom lies at a depth of 0.0 Å for Ta and 0.5 Å for B", "note": "The lattice lengths are the unstrained crystal's, and the bare levels the strained film's.", "bare_work_function_eV": 3.68}, "fit": "2 cells of Ta₂B(101) on 2 of CuSbS₂(001), with [010] along [100], in 45.5 Å² and 106 atoms; the film is strained by +4.8% and −0.1% in the plane and −1.1% along its normal", "values": {"electron_barrier_eV": 0.59, "hole_barrier_eV": 1.05, "work_of_separation_J_per_m2": 3.5, "shortest_distance_across_A": 1.96, "interface_dipole_eV": -1.14}, "standard_errors": {}, "definitions": {"electron_barrier_eV": "The substrate's conduction edge less the Fermi level.", "hole_barrier_eV": "The Fermi level less the substrate's valence edge.", "work_of_separation_J_per_m2": "The energy to part the interface into two relaxed slabs, with the film still strained.", "shortest_distance_across_A": "The shortest distance between an atom of the substrate and one of the film.", "interface_dipole_eV": "How far joining raises the film's levels against the substrate's, from where a common vacuum level puts them."}, "search": ["the learned potential PET-MAD, with D3's dispersion, relaxed 32 placings of 2 pairs of endings, and has a work of separation of 3.63 J/m² for this one", "CuSbS₂ ends, before relaxing and in one cell of its face, in CuS, S at 1.2 Å, Sb at 1.7 Å", "Ta₂B ends, before relaxing and in one cell of its face, in Ta, B at 0.3 Å, Ta at 0.6 Å, Ta at 1.9 Å"], "other_endings": ["in the same DFT with CuSbS₂ ending in Sb, S at 0.5 Å, CuS at 1.6 Å, which ranks 0.70 J/m² behind: electron barrier 0.80 eV, hole barrier 0.84 eV, dipole −0.59 eV and work of separation 2.79 J/m², with a bare ionisation energy of 5.11 eV for CuSbS₂ and B–Sb nearest across (its joined cell's furthest atom, of Sb, moved 2.28 Å; less sure, for a rearranged joined cell and the start of a reaction or of mixing)"], "bonding": "shortest distance across 1.96 Å (B–S, the film's atom first); contacts within 1.17 times their covalent radii and 0.7 Å of both atoms' shortest: B–S 2.2 per nm² at 1.96 Å, B–Cu 4.4 per nm² at 2.11–2.38 Å, Ta–S 19.8 per nm² at 2.41–2.79 Å, Ta–Cu 17.6 per nm² at 2.69–2.99 Å", "structure": {"cell_A": [[0.0, 6.042, 0.0], [-7.538, 0.0, 0.0], [0.0, 0.0, 53.76]], "symbols": "S Cu S Sb Sb S Cu S S Cu S Sb Sb S Cu S S Cu S Sb Sb S Cu S S Cu S Sb Sb S Cu S S Cu S Sb Sb S Cu S S Cu S Sb Sb S Cu S S Cu S Sb Sb S Cu S S Cu S Sb Sb S Cu S Ta B Ta Ta B Ta Ta B Ta Ta B Ta Ta B Ta Ta B Ta Ta B Ta Ta B Ta Ta B Ta Ta B Ta Ta B Ta Ta B Ta Ta B Ta Ta B Ta", "substrate_atoms": 64, "positions_from_the_learned_potential_A": [[-2.83, 2.34, 6.67], [-2.82, 4.45, 7.33], [-0.94, 5.47, 7.76], [-0.94, 1.81, 8.31], [-2.83, 4.44, 10.29], [-2.83, 0.79, 10.75], [-0.94, 1.51, 11.82], [-0.94, 3.78, 11.91], [-0.94, 0.76, 13.97], [-0.94, 4.53, 14.06], [-2.83, 3.77, 15.14], [-2.83, 1.37, 15.63], [-0.94, 4.67, 17.46], [-0.94, 2.27, 17.94], [-2.83, 1.52, 19.03], [-2.83, 5.28, 19.11], [-2.83, 2.26, 21.18], [-2.83, 4.54, 21.27], [-0.94, 5.29, 22.35], [-0.94, 1.65, 22.83], [-2.83, 4.39, 24.67], [-2.83, 0.75, 25.15], [-0.94, 1.51, 26.23], [-0.94, 3.78, 26.32], [-0.94, 0.76, 28.39], [-0.94, 4.53, 28.47], [-2.81, 3.77, 29.46], [-2.75, 1.21, 29.9], [-6.98, 4.94, 31.57], [-5.98, 2.03, 33.77], [-0.6, 1.98, 34.28], [-0.74, 4.99, 34.75], [-6.6, 2.34, 6.67], [-6.59, 4.45, 7.33], [-4.71, 5.47, 7.76], [-4.71, 1.81, 8.31], [-6.6, 4.44, 10.29], [-6.6, 0.79, 10.75], [-4.71, 1.51, 11.82], [-4.71, 3.78, 11.91], [-4.71, 0.76, 13.97], [-4.71, 4.53, 14.06], [-6.6, 3.77, 15.14], [-6.6, 1.37, 15.63], [-4.71, 4.67, 17.46], [-4.71, 2.27, 17.94], [-6.6, 1.52, 19.03], [-6.6, 5.28, 19.11], [-6.6, 2.26, 21.18], [-6.6, 4.54, 21.27], [-4.71, 5.29, 22.35], [-4.71, 1.65, 22.83], [-6.6, 4.39, 24.67], [-6.6, 0.75, 25.15], [-4.71, 1.51, 26.23], [-4.71, 3.78, 26.32], [-4.71, 0.76, 28.39], [-4.71, 4.53, 28.47], [-6.62, 3.73, 29.41], [-5.87, 1.53, 30.61], [-2.35, 4.74, 31.72], [-2.5, 2.32, 33.24], [-3.99, 1.33, 34.72], [-4.51, 4.88, 34.4], [-3.53, 0.36, 47.09], [-1.89, 2.3, 46.64], [-4.25, 3.44, 46.6], [-2.01, 4.42, 45.41], [-0.65, 2.33, 45.17], [-2.8, 1.26, 44.73], [-4.19, 3.4, 43.56], [-6.37, 2.34, 43.12], [-1.19, 3.34, 42.93], [-2.7, 1.35, 41.71], [-4.95, 2.36, 41.4], [-3.44, 4.37, 41.09], [-1.18, 3.34, 39.87], [-3.54, 2.35, 39.7], [-5.7, 3.41, 39.23], [-3.34, 4.31, 38.07], [-1.7, 2.4, 37.61], [-4.13, 1.47, 37.45], [-5.61, 3.38, 36.06], [-0.46, 2.32, 36.3], [-2.53, 3.41, 35.55], [-7.3, 3.38, 47.09], [-5.66, 5.32, 46.64], [-0.48, 0.42, 46.6], [-5.78, 1.4, 45.41], [-4.42, 5.35, 45.17], [-6.57, 4.29, 44.73], [-0.42, 0.38, 43.56], [-2.6, 5.36, 43.12], [-4.96, 0.32, 42.93], [-6.47, 4.37, 41.71], [-1.18, 5.38, 41.4], [-7.21, 1.35, 41.09], [-4.95, 0.31, 39.86], [-7.31, 5.35, 39.68], [-1.94, 0.39, 39.24], [-7.08, 1.25, 38.09], [-5.46, 5.37, 37.53], [-0.3, 4.42, 37.43], [-1.85, 0.46, 36.26], [-4.14, 5.45, 36.21], [-6.38, 0.33, 35.57]], "relaxed_positions_A": [[-2.83, 2.34, 6.67], [-2.82, 4.45, 7.33], [-0.94, 5.47, 7.76], [-0.94, 1.81, 8.31], [-2.83, 4.44, 10.29], [-2.83, 0.79, 10.75], [-0.94, 1.51, 11.82], [-0.94, 3.78, 11.91], [-0.94, 0.76, 13.97], [-0.94, 4.53, 14.06], [-2.83, 3.77, 15.14], [-2.83, 1.37, 15.63], [-0.94, 4.67, 17.46], [-0.94, 2.27, 17.94], [-2.83, 1.52, 19.03], [-2.83, 5.28, 19.11], [-2.83, 2.26, 21.18], [-2.83, 4.54, 21.27], [-0.94, 5.29, 22.35], [-0.94, 1.65, 22.83], [-2.83, 4.39, 24.67], [-2.83, 0.75, 25.15], [-0.94, 1.51, 26.23], [-0.94, 3.78, 26.32], [-0.94, 0.76, 28.39], [-0.94, 4.53, 28.47], [-2.8, 3.83, 29.52], [-2.72, 1.24, 29.94], [-6.96, 4.98, 31.61], [-6.0, 1.98, 33.86], [-0.63, 1.81, 34.27], [-0.78, 4.91, 34.79], [-6.6, 2.34, 6.67], [-6.59, 4.45, 7.33], [-4.71, 5.47, 7.76], [-4.71, 1.81, 8.31], [-6.6, 4.44, 10.29], [-6.6, 0.79, 10.75], [-4.71, 1.51, 11.82], [-4.71, 3.78, 11.91], [-4.71, 0.76, 13.97], [-4.71, 4.53, 14.06], [-6.6, 3.77, 15.14], [-6.6, 1.37, 15.63], [-4.71, 4.67, 17.46], [-4.71, 2.27, 17.94], [-6.6, 1.52, 19.03], [-6.6, 5.28, 19.11], [-6.6, 2.26, 21.18], [-6.6, 4.54, 21.27], [-4.71, 5.29, 22.35], [-4.71, 1.65, 22.83], [-6.6, 4.39, 24.67], [-6.6, 0.75, 25.15], [-4.71, 1.51, 26.23], [-4.71, 3.78, 26.32], [-4.71, 0.76, 28.39], [-4.71, 4.53, 28.47], [-6.63, 3.79, 29.47], [-5.83, 1.55, 30.57], [-2.37, 4.8, 31.74], [-2.55, 2.21, 33.31], [-4.0, 1.18, 34.76], [-4.63, 4.82, 34.42], [-3.55, 0.29, 47.14], [-1.91, 2.24, 46.69], [-4.27, 3.37, 46.65], [-2.03, 4.36, 45.45], [-0.67, 2.27, 45.22], [-2.82, 1.2, 44.77], [-4.21, 3.33, 43.61], [-6.39, 2.28, 43.16], [-1.21, 3.28, 42.98], [-2.72, 1.28, 41.76], [-4.97, 2.3, 41.45], [-3.46, 4.3, 41.13], [-1.18, 3.28, 39.93], [-3.5, 2.28, 39.69], [-5.71, 3.32, 39.28], [-3.36, 4.26, 38.12], [-1.75, 2.32, 37.69], [-4.13, 1.37, 37.5], [-5.63, 3.29, 36.1], [-0.47, 2.24, 36.33], [-2.54, 3.27, 35.6], [-7.32, 3.31, 47.14], [-5.67, 5.26, 46.69], [-0.5, 0.35, 46.65], [-5.8, 1.33, 45.45], [-4.44, 5.29, 45.22], [-6.59, 4.22, 44.77], [-0.44, 0.31, 43.61], [-2.62, 5.3, 43.16], [-4.98, 0.26, 42.98], [-6.48, 4.3, 41.76], [-1.2, 5.32, 41.45], [-7.23, 1.28, 41.13], [-4.96, 0.26, 39.91], [-7.28, 5.28, 39.69], [-1.93, 0.3, 39.29], [-7.1, 1.2, 38.12], [-5.48, 5.3, 37.61], [-0.32, 4.32, 37.47], [-1.87, 0.39, 36.3], [-4.16, 5.37, 36.24], [-6.39, 0.24, 35.62]], "largest_force_eV_per_A": 0.071}, "notes_on_the_results": {"warnings": ["The joined cell has rearranged, moving an atom of Cu in CuSbS₂ by 2.9 Å, and another search could end elsewhere.", "The crystals have begun to react or mix, and the values include that. These atoms have lost at least half of their shortest bonds to their own crystal, and are bonded to the other: 1 S of CuSbS₂ (from Sb to Ta) and 1 S of CuSbS₂ (from Sb to B)."]}, "run_times": ["structure search with the learned potential PET-MAD and D3 (106 atoms): 193 s on 16 vCPUs (Intel Xeon).", "r²SCAN+rVV10 potentials and edges of a bulk crystal in our DFT code (16 atoms): 7 s on 16 vCPUs (AMD EPYC).", "HSE06 band edges of a bulk crystal in our DFT code (16 atoms): 11 s on 16 vCPUs (AMD EPYC).", "r²SCAN+rVV10 relaxation of a slab in our DFT code, 5 runs (42 to 106 atoms): 80 to 544 s each on 16 vCPUs (Intel Xeon).", "r²SCAN+rVV10 single point of a slab in our DFT code, 5 runs (42 to 106 atoms): 88 to 442 s each on 16 vCPUs (Intel Xeon)."]}